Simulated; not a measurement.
{"formula": "Ga3Cm(BO3)4", "space_group": "R32", "property": "Bader charges", "method": {"name": "r²SCAN, with Bader's analysis of the density", "program": "our DFT code", "known_error": "In our tests on over 100 crystals, our DFT code's and VASP's mean charges of an element differed by 0.01 e in the median, and by about 0.3 e at most, in perchlorates, where our DFT code's match a calculation with all the electrons."}, "notes": ["A Bader charge is not an oxidation state: in a salt it's usually smaller, and in an alloy it also counts how the atoms share the space.", "Our own script averages the atoms' charges, and gives any maximum of the density on a bond between two like atoms of a non-metal or metalloid to those atoms.", "The values leave out spin–orbit coupling.", "The remaining notes are on the crystal's structure and ground state.", "Nearly all the compounds of Cm from which the hull is built are copies of like elements' compounds, so a missing competing phase is likelier than usual.", "The gap in r²SCAN is typically 20 to 30% too narrow, by our tests.", "With spin–orbit coupling a gap in r²SCAN is usually too narrow, so it needn't be nearer the real one than the gap without.", "r²SCAN can choose the wrong magnetic order, or give one to a crystal that really has none."], "caution": "The crystal's structure or ground state is in some doubt; see the notes after the results.", "structure": {"cell": {"a": 9.5, "c": 7.491}, "sites": [["Ga", "9d", 0.4479, 0, 0], ["Cm", "3a", 0, 0, 0], ["B", "3b", 0, 0, 0.5], ["B", "9e", 0.555, 0, 0.5], ["O", "9e", 0.1456, 0, 0.5], ["O", "9e", 0.4094, 0, 0.5], ["O", "18f", 0.028, 0.8126, 0.187]], "relaxed_in": "r²SCAN", "starting_structure": "a guess, made by putting other elements into another crystal's structure, with its cell estimated from like compounds, by learned potentials and a fit to DFT's volumes"}, "values": {"mean_charges_e": {"Ga": 2.09, "Cm": 2.22, "B": 2.43, "O": -1.52}, "mean_basin_volumes_Å3": {"Ga": 6.9, "Cm": 16.7, "B": 1.4, "O": 12.7}}, "ground_state": {"method": "r²SCAN", "program": "our DFT code", "energy_above_hull_meV_per_atom": 6, "magnetic_order": "ferromagnetic", "kind_of_order_is_decided_in_this_method": false}, "notes_on_the_results": {"notes": ["The remaining notes are on the crystal's structure and ground state.", "The magnetic order is undecided, since the lowest states are too close to rank with confidence.", "The gap depends on the order: in r²SCAN and on the same k-points, another state, with opposed spins and no net moment, has a gap that is 0.09 eV wider."]}, "run_times": {"this_property": ["Our DFT code, r²SCAN single point with Bader charges (20 atoms, 6×6×6 k-mesh, spin-polarised): 51 s on 16 vCPUs (Intel Xeon)."]}}